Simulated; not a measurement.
{"formula": "Ti6Al2O", "space_group": "P-3m1", "property": "phonon-limited electrical resistivity", "method": {"name": "An attempt at harmonic phonons and their coupling to the electrons by linear response in r²SCAN, without spin–orbit coupling, and then at the Boltzmann equation, whose result our own script scales to the converged plasma energy", "program": "dft"}, "notes": ["The DFT code relaxed the crystal again in r²SCAN, where its volume is the same. Linear response gave its harmonic phonons and their coupling to the electrons, on a mesh that stands for a supercell 11 Å wide. The electrons' smearing of 0.4 eV, with which the phonons were calculated, can hide a weak charge-density wave. For the sums over the Fermi surface, the phonons and their coupling were interpolated onto a much denser mesh."], "caution": "Some of these results are doubtful; see the notes after them.", "values": {"resistivity_300K_microohm_cm": null}, "structure": {"cell": {"a": 5.777, "c": 4.671}, "sites": [["Ti", "6i", 0.1696, 0.8304, 0.2627], ["Al", "2d", "1/3", "2/3", 0.7553], ["O", "1a", 0, 0, 0]], "relaxed_in": "r²SCAN", "starting_structure": "a guess, made by putting other elements into another crystal's structure, and relaxing or resizing it with learned potentials"}, "ground_state": {"method": "r²SCAN", "program": "dft", "energy_above_hull_meV_per_atom": 0, "magnetic_order": "none"}, "notes_on_the_results": {"notes": ["No value is given. It is a semimetal or a poor metal, with a plasma energy of 1.5 eV in r²SCAN, whose few carriers depend too much on the functional and the mesh.", "The run's numbers follow all the same. They may be far off.", "By the Boltzmann equation, phonons give a perfect crystal 243 μΩ cm at 300 K, as the inverse of its mean conductivity. It is 387 in the plane of a and b, and 140 along c.", "Carriers, in r²SCAN: a plasma energy of 1.45 eV, 0.56 states per eV per atom at the Fermi level, and a root mean square speed of 0.15 × 10⁶ m/s. The plasma energy is a root mean square over directions. It is 1.23 in the plane of a and b, and 1.81 along c. The density of states is averaged over much less than 0.1 eV, and a mean over that range differs from it.", "Scattering: λ = 0.51, and λ_tr = 0.44 with each collision counted by how much it turns the current. Half of λ_tr comes from phonons under 19.4 meV. The lifetime, by Drude's formula, is 9.54 fs.", "In μΩ cm, the resistivity is 1207 λ_tr over the square of the plasma energy in eV, times 0.93 for how fully 300 K excites the phonons, and times 1.02 for the rest: the current favours the states that scatter least, and the bands change within kT of the Fermi level. With only the temperature and the phonons' excitation changed, as in Ziman's formula, it rises by 0.377% per K at 300 K, and falls to 33.1 μΩ cm at 77 K, where that formula errs high. Half of the resistivity at 77 K comes from phonons under 15.3 meV.", "The mean free path, weighted by the current, is 1.94 nm. That is so short that a real crystal's resistivity would begin to saturate, below this value. A square wire 8 nm wide along c, the best of three directions at right angles, would have 164 μΩ cm, if its walls scatter every electron diffusely. Wires in other directions may differ: in our two tests on cubic metals, they gave up to 7% more in NiAl, and about twice as much in ReO₃.", "By Drude's formula, the resistivity is scaled from the plasma energy on the Fermi surface's mesh to the converged one. The mean free path isn't scaled, and its change with the mesh isn't given. With an eighth of the points on the mesh for the Fermi surface, the resistivity comes out within 1%, and the wire's differs by under 1%. The full mesh's density of states is within 3% of the converged one. The phonons' own mesh wasn't refined. The phonons were calculated directly at none of the wavevectors that would double the primitive cell, so an instability there could be missed.", "The remaining notes are on the crystal's structure and ground state.", "Learned potentials relaxed some other structures of this formula and put them higher, and DFT didn't calculate them, so one may still be lower."], "on_the_method": {"known_error": "In our tests it gave 0.35 to 1.6 times the measured resistivities of 37 compounds, and typically 0.85 times. Those runs had passed the checks that this one failed."}}, "run_times": {"this_property": ["r²SCAN single point, 2 runs (9 atoms): 5 s (80 k-points) and 8 s (825 k-points) on 4 vCPUs (AMD EPYC).", "r²SCAN relaxation (9 atoms, 384 k-points, 2 steps): 6 s on 16 vCPUs (AMD EPYC).", "r²SCAN DFPT electron–phonon coupling with its ground state, Boltzmann resistivity and Eliashberg equations (9 atoms, 243 k-points, 9-point q-mesh, 4,608-point fine k- and q-mesh): 97 min on 60 vCPUs (Intel Xeon).", "Together these used 97 vCPU-hours."]}}